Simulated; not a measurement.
{"series": "O replaced by S (1/3 for each (1×1) cell), on bare (-111) faces of the class: oxide", "what_changes": "the material, and with it the slab's cell and thickness", "about": "These values are gathered from the members' own records, and the series may have further members that aren't given here. A pair of members is compared in the methods that have both. The methods disagree on it if two put it in opposite orders, each by more than any stated margin, and it's otherwise too close to tell if one is within that margin. Signs are counted likewise. A percentage is null where the mean size is within the margin. Agreement between methods doesn't show that they're right.", "quantities": [{"quantity": "the mean energy of O(surface) + H₂S(g) → S(surface) + H₂O(g), in eV", "methods_and_checks": ["r²SCAN+rVV10, on the lowest structures that a search on learned potentials and DFT's relaxations found. A mean or a change counts from the starting surface. RPBE, rev-vdW-DF2 and HSE06 are single points on the r²SCAN+rVV10 structures and lattice, and of those only rev-vdW-DF2 has dispersion. The cell keeps the untreated lattice, so a modified layer can be strained. Energies have no zero-point, thermal or spin–orbit terms, and none is a barrier. These values haven't been checked against measurements."], "members": [{"member": "bare monoclinic HfO₂(-111), at 0.8 per nm²", "note": "The added atoms lie on the surface, and break none of its back bonds.", "r²SCAN+rVV10": -0.47, "RPBE": -0.26, "rev-vdW-DF2": -0.34, "HSE06": -0.51}, {"member": "bare monoclinic ZrO₂(-111), at 0.8 per nm²", "note": "The added atoms lie on the surface, and break none of its back bonds.", "r²SCAN+rVV10": -0.47, "RPBE": -0.28, "rev-vdW-DF2": -0.36, "HSE06": -0.55}], "agreement": {"margin": 0.03, "all methods": {"on_each_member's_sign": {"agree": 2, "disagree": 0}, "on_each_pair's_order": {"agree": 0, "disagree": 0, "too_close_to_tell": 1}}, "RPBE against r²SCAN+rVV10": {"on_each_member's_sign": {"agree": 2, "disagree": 0}, "on_each_pair's_order": {"agree": 0, "disagree": 0, "too_close_to_tell": 1}, "mean_difference": 0.2, "mean_absolute_difference_as_percent_of_the_mean_size": 42.6, "mean_absolute_difference_in_changes_between_members_as_percent_of_their_mean_size": null}, "rev-vdW-DF2 against r²SCAN+rVV10": {"on_each_member's_sign": {"agree": 2, "disagree": 0}, "on_each_pair's_order": {"agree": 0, "disagree": 0, "too_close_to_tell": 1}, "mean_difference": 0.12, "mean_absolute_difference_as_percent_of_the_mean_size": 25.5, "mean_absolute_difference_in_changes_between_members_as_percent_of_their_mean_size": null}, "HSE06 against r²SCAN+rVV10": {"on_each_member's_sign": {"agree": 2, "disagree": 0}, "on_each_pair's_order": {"agree": 0, "disagree": 0, "too_close_to_tell": 1}, "mean_difference": -0.06, "mean_absolute_difference_as_percent_of_the_mean_size": 12.8, "mean_absolute_difference_in_changes_between_members_as_percent_of_their_mean_size": null}}}, {"quantity": "the rise of the vacuum level over the slab's inside, in eV", "methods_and_checks": ["r²SCAN+rVV10, on the lowest structures that a search on learned potentials and DFT's relaxations found. A mean or a change counts from the starting surface. RPBE, rev-vdW-DF2 and HSE06 are single points on the r²SCAN+rVV10 structures and lattice, and of those only rev-vdW-DF2 has dispersion. The cell keeps the untreated lattice, so a modified layer can be strained. Energies have no zero-point, thermal or spin–orbit terms, and none is a barrier. These values haven't been checked against measurements."], "members": [{"member": "bare monoclinic HfO₂(-111), at 0.8 per nm²", "r²SCAN+rVV10": 0.25, "RPBE": 0.25, "rev-vdW-DF2": 0.23, "HSE06": 0.26}, {"member": "bare monoclinic ZrO₂(-111), at 0.8 per nm²", "r²SCAN+rVV10": 0.27, "RPBE": 0.27, "rev-vdW-DF2": 0.25, "HSE06": 0.28}], "agreement": {"margin": 0.03, "all methods": {"on_each_member's_sign": {"agree": 2, "disagree": 0}, "on_each_pair's_order": {"agree": 0, "disagree": 0, "too_close_to_tell": 1}}, "RPBE against r²SCAN+rVV10": {"on_each_member's_sign": {"agree": 2, "disagree": 0}, "on_each_pair's_order": {"agree": 0, "disagree": 0, "too_close_to_tell": 1}, "mean_difference": 0.0, "mean_absolute_difference_as_percent_of_the_mean_size": 0.0, "mean_absolute_difference_in_changes_between_members_as_percent_of_their_mean_size": null}, "rev-vdW-DF2 against r²SCAN+rVV10": {"on_each_member's_sign": {"agree": 2, "disagree": 0}, "on_each_pair's_order": {"agree": 0, "disagree": 0, "too_close_to_tell": 1}, "mean_difference": -0.02, "mean_absolute_difference_as_percent_of_the_mean_size": 7.7, "mean_absolute_difference_in_changes_between_members_as_percent_of_their_mean_size": null}, "HSE06 against r²SCAN+rVV10": {"on_each_member's_sign": {"agree": 2, "disagree": 0}, "on_each_pair's_order": {"agree": 0, "disagree": 0, "too_close_to_tell": 1}, "mean_difference": 0.01, "mean_absolute_difference_as_percent_of_the_mean_size": 3.8, "mean_absolute_difference_in_changes_between_members_as_percent_of_their_mean_size": null}}}]}